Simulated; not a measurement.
{"property": "nucleation of a metal on a surface: a small cluster, flat against heaped", "metal": "Mn", "atoms": 5, "substrate": "monolayer MoTe₂", "series": ["Mn clusters on monolayer MoTe₂, by the number of atoms", "Clusters of 5 atoms on monolayer MoTe₂, by the metal", "Clusters of 5 Mn atoms, by the substrate"], "slab": "It's one free-standing layer. Its cell has 48 atoms.", "method": "Plane-wave PAW DFT, with a dipole correction, a 2×2 k-mesh and 0.03 eV of Gaussian smearing, from which the energies are extrapolated to none. r²SCAN+rVV10 (cutoff 510 eV) chose the structures. PBEsol (420 eV) and rev-vdW-DF2 (420 eV) relaxed those again wherever they give a value, with no wider search. Each of these has its own lattice constant. In the DFT code each final energy had a search for lower electronic states with collinear spins, which doesn't try every magnetic order. There is no spin–orbit, zero-point or thermal term, and no vibrations were calculated. The free atom is in each method's lowest state, which needn't be the real atom's.", "search": "The learned potentials PET-MAD-S v1.6.0 and PET-OMat-S v1.0.0 (with D3) and a third one relaxed 570 random, grown and altered starts, some of them as deep as the lone adatom, and any that split or came within 4.3 Å of its periodic image was dropped. r²SCAN+rVV10 at 450 eV on a 1×1 k-mesh shifted off Γ began to relax 24 of their low structures, and went on with 11, of which 4 had the full settings. A potential also chose some of the relaxations' steps, but every structure here ends on DFT's own forces (at most 0.06 eV/Å, or 0.08 in the other relaxed methods).", "definitions": "A cluster is heaped if an atom sits on top of others, or stands over 1.2 Å above one and clearly further from the slab, so an upright one counts. Any other is called flat, and can be tilted, puckered or even three-dimensional. Either may be a saddle. One under which a bond of the slab has parted counts apart, as reacted. Reactions, alloying and defects weren't searched for. But for their difference, the energies are of the lower of flat and heaped, and a positive binding is a gain.", "known_errors": "This method missed our own marks against measurements. In r²SCAN+rVV10, dimers' binding on metals had a median error of 47% (0.09 eV; always guessing the measured median gives 34%), too strong in 6 of 14, with the right sign in 10 of 11 changes over 0.1 eV. Lone atoms' binding, nearly all on metals, had a median error of 26% (0.53 eV; always guessing the measured median gives 15%), too strong in 21 of 26, with the right sign in 48 of 62 changes over 0.1 eV. Whether the flat cluster of six is the lower gave the observed wetting in 50 of 59 pairs, and wrongly said 'wets' in 9 and 'does not wet' in 0, while guessing that metals alone are wetted gets 50. No nitride, silica or passivated face was among these. A search of twice the effort from another seed, on 25 random pairs of this sort, ended over 0.1 eV lower for 8 of 129 structures and as much higher for 1 (by at most 1.2 eV, or 11% of that one's binding against free atoms). It found 6 forms that the first hadn't, and missed 3. With a denser mesh (and a metal one layer thicker) or a wider sheet, the binding per atom of 12 clusters of four against free atoms moved by at most 0.09 eV (2%). Heaped less flat moved by at most 0.11 eV (10% of its mean size), but for one case whose new search missed the lowest heap, by 2.0 eV.", "doubts": ["Some of these results are doubtful; see the notes after them."], "note": "Its flat form's atoms differ in height by 1.5 Å, so that form isn't a level layer.", "energies_eV": {"heaped less flat, for the whole cluster (positive if flat is lower)": {"r²SCAN+rVV10": -0.35}, "binding per atom, against lone adatoms": {"r²SCAN+rVV10": -0.76, "PBEsol": -1.07, "rev-vdW-DF2": -0.99}, "binding of the last atom, against a lone adatom": {"r²SCAN+rVV10": -0.47, "PBEsol": -0.13, "rev-vdW-DF2": -0.07}, "binding per atom, against free atoms": {"r²SCAN+rVV10": 1.66, "PBEsol": 2.3, "rev-vdW-DF2": 1.85}, "binding against two clusters, of 3 and 2 atoms": {"r²SCAN+rVV10": 0.67}}, "agreement_on_the_sign": {"binding per atom, against lone adatoms": "all 3 methods agree"}, "changes_of_form": ["In PBEsol the flat cluster became heaped.", "In rev-vdW-DF2 the flat cluster became heaped.", "The methods' values for the flat cluster are of unlike magnetic states, whose atoms' moments sum to 6.7 μB in r²SCAN+rVV10, 1.1 μB in PBEsol and 1.1 μB in rev-vdW-DF2."], "reacted_over_the_lowest_intact_in_r²SCAN+rVV10_eV": -5.54, "structures_in_r²SCAN+rVV10": {"surface_cell_ang": [[14.16, 0.0], [7.08, 12.26]], "flat": {"shape": "three-dimensional", "raised_atoms": 0, "distances_between_neighbours_ang": [2.58, 2.59, 2.59, 2.63, 2.64, 2.67, 2.94], "each_atom's_nearest_in_the_slab_ang": ["Te 2.98", "Te 2.86, Te 3.06", "Te 2.61, Te 2.65, Te 2.69", "Te 2.71, Te 2.71, Te 2.72", "Te 3.05, Te 3.07"], "heights_over_the_clean_slab's_highest_atom_but_H_ang": [3.1, 2.28, 1.62, 1.77, 2.43], "largest_move_of_a_slab_atom_but_H_ang": 0.2, "bader_charge_e": 1.52, "atoms'_Hirshfeld_moments_muB": [4.6, 4.7, -3.5, -4.0, 4.9], "moment_of_the_cell_muB": 9.0, "highest_filled_and_lowest_empty_level_on_the_mesh_from_the_vacuum_eV": [-3.73, -3.56], "binding_within_the_cluster_lifted_off_and_frozen_eV": 4.79, "binding_of_that_frozen_cluster_to_the_slab_eV": 3.17, "distance_to_its_periodic_image_ang": 9.5, "atoms_from_its_middle_ang": ["Mn -0.46 -0.78 0.86", "Mn -2.68 0.46 0.03", "Mn -0.36 1.40 -0.62", "Mn 1.52 -1.79 -0.47", "Mn 1.99 0.71 0.19"], "nearest_slab_atoms_ang": ["Te -2.13 2.46 -2.22", "Te 1.43 2.45 -2.27", "Te -0.41 -0.83 -2.12", "Te 3.24 -0.66 -2.23", "Te 1.43 -3.81 -2.27", "Te -3.88 -0.70 -2.29", "Mo -0.34 1.22 -4.00"]}, "heaped": {"shape": "three-dimensional", "raised_atoms": 1, "distances_between_neighbours_ang": [2.47, 2.51, 2.59, 2.65, 2.7, 2.71, 2.73, 2.74, 2.78], "each_atom's_nearest_in_the_slab_ang": ["Te 4.42", "Te 2.63, Te 2.64, Te 2.66", "Te 2.70", "Te 2.97, Te 3.08", "Te 3.15, Te 3.35, Te 3.54"], "heights_over_the_clean_slab's_highest_atom_but_H_ang": [4.01, 1.58, 2.56, 2.44, 2.62], "largest_move_of_a_slab_atom_but_H_ang": 0.12, "bader_charge_e": 0.99, "atoms'_Hirshfeld_moments_muB": [-4.5, 3.3, 4.4, 4.7, -4.6], "moment_of_the_cell_muB": 3.0, "highest_filled_and_lowest_empty_level_on_the_mesh_from_the_vacuum_eV": [-3.87, -3.58], "binding_within_the_cluster_lifted_off_and_frozen_eV": 5.74, "binding_of_that_frozen_cluster_to_the_slab_eV": 2.57, "distance_to_its_periodic_image_ang": 9.8, "atoms_from_its_middle_ang": ["Mn -0.50 -0.31 1.36", "Mn -0.96 -0.25 -1.06", "Mn 1.44 0.62 -0.08", "Mn 0.82 -2.09 -0.20", "Mn -0.80 2.03 -0.02"], "nearest_slab_atoms_ang": ["Te -1.07 -2.36 -2.62", "Te 0.81 0.83 -2.70", "Te -2.87 0.77 -2.61", "Te 2.50 -2.28 -2.64", "Te -1.03 3.81 -2.61", "Mo -1.06 -0.26 -4.41"]}, "reacted": {"shape": "three-dimensional", "distances_between_neighbours_ang": [2.46, 2.5, 2.51, 2.65, 2.68], "each_atom's_nearest_in_the_slab_ang": ["Mo 2.53, Mo 2.55, Te 2.56, Te 2.66, Te 2.67", "Te 2.57, Te 2.64, Te 2.67, Mo 2.88, Mo 2.89", "Mo 2.51, Mo 2.54, Te 2.57, Te 2.67, Te 2.68", "Te 2.62, Te 2.64, Mo 2.75, Mo 2.76, Mo 2.78, Te 2.83", "Mo 2.58, Mo 2.61, Te 2.69, Te 2.70, Te 2.74, Te 2.76"], "heights_over_the_clean_slab's_highest_atom_but_H_ang": [-3.21, -3.59, -3.19, -1.57, -1.63], "slab_bonds_parted": {"Mo–Te": 5}, "largest_move_of_a_slab_atom_but_H_ang": 1.98, "bader_charge_e": 2.44, "atoms'_Hirshfeld_moments_muB": [3.0, -3.6, 3.0, 3.3, 3.3], "moment_of_the_cell_muB": 7.0, "highest_filled_and_lowest_empty_level_on_the_mesh_from_the_vacuum_eV": [-4.53, -4.32], "distance_to_its_periodic_image_ang": 8.0, "atoms_from_its_middle_ang": ["Mn -1.16 -2.53 -0.57", "Mn -0.03 -0.32 -0.95", "Mn -2.49 -0.23 -0.55", "Mn 1.18 0.37 1.07", "Mn 2.49 2.71 1.00"], "nearest_slab_atoms_ang": ["Mo -3.32 -2.23 0.72", "Mo -1.31 1.52 0.85", "Mo 0.95 -2.37 0.84", "Te -2.94 -4.29 -1.08", "Te -4.92 -0.88 -1.07", "Te -1.52 -1.19 -2.86", "Mo 0.43 4.26 0.98", "Mo 4.52 4.35 0.92", "Te 2.45 -1.08 2.84", "Te 0.53 2.20 2.85", "Te 0.65 2.23 -1.00", "Te 0.86 -4.17 -1.12", "Te -2.91 2.33 -1.13", "Te 2.55 -1.03 -0.99", "Te 4.47 2.26 2.76", "Te 4.39 2.22 -0.86", "Mo 3.96 0.25 0.97", "Te -1.19 -1.01 1.97", "Mo -4.58 1.27 0.80", "Mo -0.90 -5.10 0.80", "Te 2.46 5.12 2.68", "Te 2.42 5.10 -0.75"]}}, "lone_adatom": {"binding_against_the_free_atom_eV": {"r²SCAN+rVV10": 2.42, "PBEsol": 3.38, "rev-vdW-DF2": 2.84}, "in_r²SCAN+rVV10": {"each_atom's_nearest_in_the_slab_ang": ["Mo 2.40, Mo 2.40, Mo 2.40, Te 2.70, Te 2.70, Te 2.70"], "heights_over_the_clean_slab's_highest_atom_but_H_ang": [-1.79], "largest_move_of_a_slab_atom_but_H_ang": 0.35, "bader_charge_e": 0.43, "atoms'_Hirshfeld_moments_muB": [2.6], "moment_of_the_cell_muB": 3.0, "highest_filled_and_lowest_empty_level_on_the_mesh_from_the_vacuum_eV": [-4.53, -3.94]}}, "free_atom's_unpaired_electrons": {"r²SCAN+rVV10": 5.0, "PBEsol": 5.0, "rev-vdW-DF2": 5.0, "HSE06+D3(BJ)": 5.0}, "clean_slab_in_r²SCAN+rVV10": {"band_edges_from_the_vacuum_on_a_3x3_mesh_through_Gamma_eV": [-5.07, -3.9]}, "other_runs": "Those of the lone adatom, the clean slab and the other references are in this pair's record of two atoms, and each smaller cluster's in its own.", "notes_on_the_results": {"doubts": ["The lone adatom lies 1.8 Å below the slab's highest atom but H, and so in the surface or a hollow of it.", "In r²SCAN+rVV10 the lone adatom has sunk into the surface, while 5 of the 5 atoms of the cluster that the energies use lie over 1.5 Å higher. So its bindings against lone adatoms include the cost of bringing those up, and don't say how atoms bind when they meet on top of the surface.", "With 2, 3, 4 and 5 Mn a reacted structure lies lower in r²SCAN+rVV10, so the intact ones that the energies use are only metastable.", "The program questioned the state or energy of the flat cluster in rev-vdW-DF2 (unconfirmed_state) and the heaped cluster in rev-vdW-DF2 (unconfirmed_state)."]}, "run_times": ["relaxations with a learned potential, and not DFT, 5 runs (53 atoms): 1 to 19 s each on one shared H100.", "search for a cluster's structures on the learned potential PET-MAD-S v1.6.0 (53 atoms): 563 s on 8 vCPUs (AMD EPYC).", "search for a cluster's structures on the learned potential PET-OMat-S v1.0.0 (53 atoms): 212 s on 8 vCPUs (Intel Xeon).", "r²SCAN+rVV10 points of a first look at a cluster, in the DFT code, 8 runs (53 atoms): 15 to 24 s each on one H100.", "r²SCAN+rVV10 points of a first look at a cluster (first steps chosen on PET-MAD-S v1.6.0, corrected to them), in the DFT code, 10 runs (53 atoms): 22 to 32 s each on one H100.", "r²SCAN+rVV10 points of a first look at a cluster (first steps chosen on PET-OMat-S v1.0.0, corrected to them), in the DFT code, 6 runs (53 atoms): 20 to 31 s each on one H100.", "r²SCAN+rVV10 points that relax a cluster (first steps chosen on PET-OMat-S v1.0.0, corrected to them), in the DFT code, 4 runs (53 atoms): 18 to 31 s each on one H100.", "r²SCAN+rVV10 points that relax a cluster, in the DFT code, 4 runs (53 atoms): 13 to 25 s each on one H100.", "r²SCAN+rVV10 points that relax a cluster (first steps chosen on PET-MAD-S v1.6.0, corrected to them), in the DFT code, 3 runs (53 atoms): 35 to 41 s each on one H100.", "r²SCAN+rVV10 points that relax a cluster, with the search for lower states, in the DFT code (53 atoms): 68 s on one H100.", "r²SCAN+rVV10 points that relax a cluster, with the search for lower states (first steps chosen on PET-OMat-S v1.0.0, corrected to them), in the DFT code, 3 runs (53 atoms): 76 to 142 s each on one H100.", "search for a cluster's structures at the lone adatom's depth, on the learned potential PET-MAD-S v1.6.0, 2 runs (53 atoms): 94 to 180 s each on 16 vCPUs (AMD EPYC, Intel Xeon).", "search for a cluster's structures at the lone adatom's depth, on the learned potential PET-OMat-S v1.0.0, 2 runs (53 atoms): 99 to 100 s each on 16 vCPUs (AMD EPYC, Intel Xeon).", "PBEsol points that relax a cluster, with the search for lower states (first steps chosen on PET-OMat-S v1.0.0, corrected to them), in the DFT code, 2 runs (53 atoms): 56 to 94 s each on one H100.", "PBEsol points that relax a cluster, with the search for lower states, in the DFT code (53 atoms): 34 s on one H100.", "rev-vdW-DF2 points that relax a cluster, with the search for lower states (first steps chosen on PET-OMat-S v1.0.0, corrected to them), in the DFT code, 2 runs (53 atoms): 46 to 114 s each on one H100.", "r²SCAN+rVV10 single points of a cluster lifted off its slab, with the search for lower states, in the DFT code, 2 runs (5 atoms): 18 to 31 s each on one H100."]}